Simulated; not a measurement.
{"material": "I4₁/amd ScVO₄(101) on F-43m ZnS(110)", "family": "junctions of semiconductors and insulators", "design": {"substrate": "ZnS", "film": "ScVO4", "fit": 1}, "method": "One abrupt interface between two stoichiometric slabs in vacuum, at 0 K, with the film strained to the substrate. Indices are on the axes of each space group's standard setting. Each crystal was relaxed beforehand in r²SCAN+rVV10 in VASP. The learned potential PET-MAD ranked its faces and endings, and with D3 chose the arrangement, and but for magnetic metals and some other magnets set the film's thinning and inner displacements and each slab's far face, which DFT holds as they are. r²SCAN+rVV10 in our DFT code (PAW, 480 eV, dipole correction) relaxed up to 6 Å on each side of the interface, and the same atoms of each slab alone, for up to three pairs of endings. The values are those of the pair with the highest work of separation less the cost of its two cuts, which is the potential's less what the bare slabs gain in DFT. Band edges are those of the unstrained bulk crystals in HSE06, plus any spin–orbit shift from r²SCAN in VASP, lined up by the atoms' potentials in each slab's middle, and followed to the interface along any field there.", "check_against_measurements": {"summary": "The valence offsets were compared with published measurements on 103 pairs, whatever face was measured, and the conduction offsets on 40, many of them derived from measured gaps. They were 0.91 and 0.93 eV off (root mean square). Half of the valence offsets were within 0.38 eV, but 19 missed by over 1 eV, and the worst by 3.9 eV. Sorted afterwards, those with a face that is said to be made neutral by a partly filled plane, or with a warning of a field, did no better than predicting no change, and those with a gap of over 6 eV were about 1.2 eV off. The work and the dipole are unchecked. About a fifth of the library was added after this comparison: most of its magnets, ordered alloys and semimetals, every crystal of over 24 atoms, and those with Pr, Nd or a noble gas.", "properties": {"valence offset": {"bar": "missed, with a mean error in a change of 0.92 eV, against a bar of 0.35 and 1.76 for predicting no change", "least_change_taken_as_resolved": "0.95 eV"}, "conduction offset": {"bar": "missed, with a mean error in a change of 0.70 eV, against a bar of 0.35 and 1.42 for predicting no change", "least_change_taken_as_resolved": "0.95 eV"}}}, "known_limit": "Our DFT code often warns that a k-mesh, which is shifted off Γ, lacks the crystal's symmetry. For 107 bulk crystals with that warning, the HSE06 gaps were within 0.1 eV of VASP's. Its effect on the slabs is untested.", "warnings": ["Nothing tests how far the two crystals would react in time, or whether this interface could be grown. Other faces, endings or oxygen contents can give very different values."], "substrate": {"formula": "ZnS", "space_group": "F-43m", "lattice_lengths_A": [5.37, 5.37, 5.37], "face": "(110)", "cells_in_the_ending": 1, "outer_planes_before_relaxing": "ZnS, ZnS at 1.9 Å", "on_the_relaxed_bare_face": "each element's outermost atom lies at a depth of 0.0 Å for S and 0.6 Å for Zn", "hse06_gap_eV": 3.4, "r2scan_rvv10_gap_without_spin_orbit_coupling_eV": 2.7, "spin_orbit_coupling_included": true, "bare_ionisation_energy_eV": 6.79, "bare_electron_affinity_eV": 3.39}, "film": {"formula": "ScVO4", "space_group": "I4_1/amd", "lattice_lengths_A": [6.775, 6.775, 6.118], "face": "(101)", "cells_in_the_ending": 1, "outer_planes_before_relaxing": "Sc, O₃ at 0.4 Å, VO at 1.1 Å, VO at 2.3 Å", "on_the_relaxed_bare_face": "each element's outermost atom lies at a depth of 0.0 Å for O, 0.3 Å for Sc and 0.8 Å for V", "note": "The lattice lengths are the unstrained crystal's, and the bare levels the strained film's.", "hse06_gap_eV": 4.14, "r2scan_rvv10_gap_without_spin_orbit_coupling_eV": 2.99, "spin_orbit_coupling_included": false, "bare_ionisation_energy_eV": 7.66, "bare_electron_affinity_eV": 3.52}, "fit": "2 cells of ScVO₄(101) on 3 of ZnS(110), with [010] along [1-1-2], in 61.2 Å² and 156 atoms; the film is strained by +1.9% and −2.9% in the plane and +0.3% along its normal", "values": {"valence_offset_eV": -1.81, "conduction_offset_eV": -1.07, "work_of_separation_J_per_m2": 0.62, "shortest_distance_across_A": 2.08, "interface_dipole_eV": -0.94, "alignment": "staggered (type II), with the lower conduction edge in ScVO₄ and the higher valence edge in ZnS"}, "standard_errors": {}, "definitions": {"valence_offset_eV": "The film's valence edge less the substrate's.", "conduction_offset_eV": "The film's conduction edge less the substrate's.", "work_of_separation_J_per_m2": "The energy to part the interface into two relaxed slabs, with the film still strained.", "shortest_distance_across_A": "The shortest distance between an atom of the substrate and one of the film.", "interface_dipole_eV": "How far joining raises the film's levels against the substrate's, from where a common vacuum level puts them."}, "search": ["the learned potential PET-MAD, with D3's dispersion, relaxed 32 placings, and has a work of separation of 0.65 J/m² for this one", "ZnS ends, before relaxing and in one cell of its face, in ZnS, ZnS at 1.9 Å", "ScVO₄ ends, before relaxing and in one cell of its face, in Sc, O₃ at 0.4 Å, VO at 1.1 Å, VO at 2.3 Å"], "other_endings": [], "bonding": "shortest distance across 2.08 Å (O–Zn, the film's atom first); contacts within 1.17 times their covalent radii and 0.7 Å of both atoms' shortest: O–Zn 4.9 per nm² at 2.08–2.17 Å, Sc–S 4.9 per nm² at 2.48–2.81 Å", "structure": {"cell_A": [[3.798, 5.37, 0.0], [-7.595, 5.37, 0.0], [0.0, 0.0, 50.4]], "symbols": "Zn S Zn S Zn S Zn S Zn S Zn S Zn S Zn S Zn S Zn S Zn S Zn S Zn S Zn S Zn S Zn S Zn S Zn S Zn S Zn S Zn S Zn S Zn S Zn S Zn S Zn S Zn S Zn S Zn S Zn S Sc O O O O V V O O O O Sc Sc O O O O V V O O O O Sc Sc O O O O V V O O O O Sc Sc O O O O V V O O O O Sc Sc O O O O V V O O O O Sc Sc O O O O V V O O O O Sc Sc O O O O V V O O O O Sc Sc O O O O V V O O O O Sc", "substrate_atoms": 60, "positions_from_the_learned_potential_A": [[-1.9, 8.44, 7.8], [-3.8, 4.12, 7.24], [-3.8, 5.37, 9.18], [-1.9, 6.71, 9.28], [-1.9, 8.07, 11.19], [-3.8, 9.42, 11.14], [-3.8, 5.37, 13.06], [-1.9, 6.71, 13.06], [-1.9, 8.06, 14.96], [-3.8, 4.03, 14.96], [-3.8, 5.37, 16.86], [-1.9, 6.71, 16.86], [-1.9, 8.06, 18.75], [-3.8, 9.4, 18.75], [-3.76, 5.34, 20.73], [-1.89, 6.75, 20.67], [-1.84, 8.12, 22.57], [-3.77, 9.41, 22.56], [-3.69, 5.63, 24.63], [-1.78, 6.86, 24.46], [1.9, 3.07, 7.8], [-3.8, 9.49, 7.24], [-3.8, 10.74, 9.18], [-5.7, 6.71, 9.28], [1.9, 2.7, 11.19], [0.0, 4.05, 11.14], [-3.8, 10.74, 13.06], [-5.7, 6.71, 13.06], [1.9, 2.69, 14.96], [-3.8, 9.4, 14.96], [0.0, 0.0, 16.86], [-5.7, 6.71, 16.86], [-5.7, 8.06, 18.75], [0.0, 4.03, 18.75], [0.0, 0.01, 20.67], [-5.67, 6.68, 20.58], [-5.65, 8.12, 22.39], [-0.08, 3.86, 22.44], [-0.03, 0.03, 24.47], [-5.71, 6.73, 24.18], [-1.9, 3.07, 7.8], [-0.0, 4.12, 7.24], [0.0, 5.37, 9.18], [-1.9, 1.34, 9.28], [-1.9, 2.7, 11.19], [-3.8, 4.05, 11.14], [-0.0, 5.37, 13.06], [1.9, 6.71, 13.06], [-1.9, 2.69, 14.96], [-0.0, 4.03, 14.96], [-0.0, 5.37, 16.86], [1.9, 6.71, 16.86], [-1.9, 2.69, 18.75], [-3.8, 4.03, 18.75], [-0.04, 5.36, 20.65], [1.86, 6.67, 20.61], [-2.01, 2.55, 22.57], [-3.74, 4.1, 22.72], [-0.15, 5.26, 24.19], [1.77, 6.53, 24.36], [1.44, 5.87, 42.85], [-3.42, 7.67, 43.15], [-5.67, 4.49, 43.16], [-0.37, 7.16, 42.59], [3.02, 4.75, 42.4], [-3.16, 9.13, 42.34], [-0.26, 7.07, 40.96], [1.16, 6.06, 40.85], [-2.95, 8.98, 40.64], [1.75, 3.21, 40.18], [0.25, 1.1, 40.19], [2.66, 5.01, 39.81], [-1.96, 8.29, 38.83], [0.84, 4.74, 38.41], [-1.49, 1.48, 38.42], [-3.92, 9.66, 38.16], [-0.45, 7.17, 37.65], [0.96, 6.23, 37.58], [-3.67, 9.49, 36.5], [-2.27, 8.54, 36.43], [1.21, 6.05, 35.92], [-7.32, 5.57, 35.62], [-5.03, 8.88, 35.66], [-0.8, 7.45, 35.31], [2.26, 5.3, 34.22], [-2.61, 7.18, 33.9], [-4.89, 3.88, 33.88], [0.26, 6.7, 33.61], [-3.86, 9.58, 33.09], [-2.45, 8.64, 33.03], [0.51, 6.53, 31.95], [1.92, 5.58, 31.88], [-2.25, 8.48, 31.35], [-5.07, 8.01, 31.1], [-6.54, 5.91, 31.14], [-4.2, 9.86, 30.77], [-1.2, 7.75, 29.69], [1.63, 4.15, 29.36], [-0.78, 0.98, 29.49], [-3.16, 9.27, 28.97], [0.23, 6.66, 28.63], [1.7, 5.7, 28.63], [-2.98, 8.97, 27.31], [-1.53, 8.04, 27.33], [1.96, 5.65, 27.03], [-6.74, 5.01, 26.28], [-4.29, 8.16, 26.69], [0.08, 6.94, 26.56], [-4.26, 5.87, 42.85], [-1.53, 2.3, 43.15], [0.02, 4.49, 43.16], [-6.06, 7.16, 42.59], [-2.68, 4.75, 42.4], [-1.26, 3.76, 42.34], [-5.96, 7.07, 40.96], [-4.53, 6.06, 40.85], [-1.05, 3.61, 40.64], [-3.95, 3.21, 40.18], [-1.65, 6.47, 40.19], [-3.04, 5.01, 39.81], [-0.06, 2.92, 38.83], [-4.86, 4.74, 38.41], [-3.39, 6.85, 38.42], [-2.02, 4.29, 38.16], [-6.15, 7.17, 37.65], [-4.74, 6.23, 37.58], [-1.78, 4.12, 36.5], [-0.37, 3.17, 36.43], [-4.49, 6.05, 35.92], [-1.62, 5.57, 35.62], [-3.13, 3.51, 35.66], [1.1, 2.08, 35.31], [-3.43, 5.3, 34.22], [-0.71, 1.81, 33.9], [0.8, 3.88, 33.88], [-5.43, 6.7, 33.61], [-1.97, 4.21, 33.09], [-0.55, 3.27, 33.03], [-5.19, 6.53, 31.95], [-3.78, 5.58, 31.88], [-0.35, 3.13, 31.35], [-3.16, 2.64, 31.11], [-0.87, 5.95, 31.11], [-2.28, 4.49, 30.77], [0.75, 2.33, 29.75], [-4.01, 4.17, 29.32], [-2.67, 6.36, 29.24], [-1.25, 4.03, 28.93], [-5.4, 6.49, 28.69], [-3.95, 5.61, 28.44], [-1.0, 3.66, 27.31], [0.27, 2.49, 27.42], [-3.97, 5.49, 26.72], [-0.49, 4.95, 26.25], [-2.43, 3.1, 26.65], [-5.8, 6.83, 26.65]], "relaxed_positions_A": [[-1.9, 8.44, 7.8], [-3.8, 4.12, 7.24], [-3.8, 5.37, 9.18], [-1.9, 6.71, 9.28], [-1.9, 8.07, 11.19], [-3.8, 9.42, 11.14], [-3.8, 5.37, 13.06], [-1.9, 6.71, 13.06], [-1.9, 8.06, 14.96], [-3.8, 4.03, 14.96], [-3.8, 5.37, 16.86], [-1.9, 6.71, 16.86], [-1.9, 8.06, 18.75], [-3.8, 9.4, 18.75], [-3.76, 5.34, 20.71], [-1.9, 6.75, 20.68], [-1.84, 8.12, 22.57], [-3.77, 9.41, 22.57], [-3.7, 5.62, 24.6], [-1.79, 6.85, 24.48], [1.9, 3.07, 7.8], [-3.8, 9.49, 7.24], [-3.8, 10.74, 9.18], [-5.7, 6.71, 9.28], [1.9, 2.7, 11.19], [0.0, 4.05, 11.14], [-3.8, 10.74, 13.06], [-5.7, 6.71, 13.06], [1.9, 2.69, 14.96], [-3.8, 9.4, 14.96], [0.0, 0.0, 16.86], [-5.7, 6.71, 16.86], [-5.7, 8.06, 18.75], [0.0, 4.03, 18.75], [-0.0, 0.01, 20.66], [-5.67, 6.68, 20.59], [-5.66, 8.13, 22.38], [-0.08, 3.87, 22.45], [-0.02, 0.04, 24.46], [-5.7, 6.74, 24.19], [-1.9, 3.07, 7.8], [-0.0, 4.12, 7.24], [0.0, 5.37, 9.18], [-1.9, 1.34, 9.28], [-1.9, 2.7, 11.19], [-3.8, 4.05, 11.14], [0.0, 5.37, 13.06], [1.9, 6.71, 13.06], [-1.9, 2.69, 14.96], [0.0, 4.03, 14.96], [0.0, 5.37, 16.86], [1.9, 6.71, 16.86], [-1.9, 2.69, 18.75], [-3.8, 4.03, 18.75], [-0.04, 5.36, 20.64], [1.86, 6.68, 20.62], [-2.02, 2.56, 22.57], [-3.75, 4.1, 22.72], [-0.14, 5.28, 24.18], [1.78, 6.54, 24.39], [1.44, 5.88, 42.86], [-3.43, 7.67, 43.16], [-5.67, 4.5, 43.17], [-0.37, 7.16, 42.61], [3.02, 4.76, 42.41], [-3.16, 9.13, 42.35], [-0.26, 7.08, 40.98], [1.16, 6.06, 40.86], [-2.95, 8.99, 40.65], [1.75, 3.22, 40.19], [0.25, 1.11, 40.2], [2.66, 5.02, 39.82], [-1.96, 8.29, 38.84], [0.84, 4.74, 38.42], [-1.49, 1.49, 38.43], [-3.92, 9.66, 38.18], [-0.45, 7.18, 37.66], [0.96, 6.23, 37.6], [-3.67, 9.49, 36.51], [-2.27, 8.54, 36.44], [1.21, 6.06, 35.93], [-7.32, 5.58, 35.63], [-5.03, 8.88, 35.67], [-0.8, 7.46, 35.32], [2.26, 5.3, 34.24], [-2.61, 7.19, 33.92], [-4.89, 3.88, 33.89], [0.26, 6.7, 33.62], [-3.87, 9.59, 33.11], [-2.45, 8.64, 33.04], [0.51, 6.54, 31.96], [1.92, 5.58, 31.89], [-2.24, 8.47, 31.37], [-5.07, 8.01, 31.12], [-6.55, 5.91, 31.17], [-4.21, 9.87, 30.76], [-1.21, 7.76, 29.68], [1.64, 4.16, 29.36], [-0.78, 0.99, 29.52], [-3.15, 9.27, 29.0], [0.24, 6.67, 28.65], [1.7, 5.72, 28.64], [-2.98, 8.97, 27.34], [-1.52, 8.04, 27.36], [1.99, 5.68, 27.05], [-6.74, 5.0, 26.3], [-4.29, 8.14, 26.74], [0.08, 6.97, 26.58], [-4.26, 5.88, 42.86], [-1.53, 2.3, 43.16], [0.02, 4.5, 43.17], [-6.07, 7.16, 42.61], [-2.68, 4.76, 42.41], [-1.26, 3.76, 42.35], [-5.96, 7.08, 40.98], [-4.53, 6.06, 40.86], [-1.05, 3.62, 40.65], [-3.95, 3.22, 40.19], [-1.65, 6.48, 40.2], [-3.04, 5.02, 39.82], [-0.06, 2.92, 38.84], [-4.86, 4.74, 38.42], [-3.39, 6.86, 38.43], [-2.02, 4.29, 38.18], [-6.15, 7.18, 37.66], [-4.74, 6.23, 37.6], [-1.78, 4.12, 36.51], [-0.37, 3.17, 36.44], [-4.49, 6.06, 35.93], [-1.63, 5.58, 35.63], [-3.13, 3.51, 35.67], [1.1, 2.09, 35.32], [-3.43, 5.3, 34.24], [-0.71, 1.82, 33.92], [0.8, 3.88, 33.89], [-5.43, 6.7, 33.62], [-1.97, 4.22, 33.11], [-0.55, 3.27, 33.04], [-5.19, 6.54, 31.96], [-3.78, 5.58, 31.89], [-0.34, 3.13, 31.37], [-3.14, 2.65, 31.14], [-0.87, 5.95, 31.13], [-2.29, 4.5, 30.76], [0.75, 2.34, 29.75], [-4.01, 4.17, 29.34], [-2.67, 6.36, 29.26], [-1.22, 4.03, 28.97], [-5.42, 6.49, 28.71], [-3.96, 5.61, 28.45], [-0.99, 3.68, 27.33], [0.27, 2.48, 27.46], [-3.98, 5.48, 26.75], [-0.47, 4.96, 26.3], [-2.43, 3.13, 26.69], [-5.81, 6.82, 26.67]], "largest_force_eV_per_A": 0.06}, "run_times": ["structure search with the learned potential PET-MAD and D3 (156 atoms): 324 s on 16 vCPUs (Intel Xeon).", "r²SCAN+rVV10 potentials and edges of a bulk crystal in our DFT code, 2 runs (2 to 12 atoms): 4 to 7 s each on 16 vCPUs (AMD EPYC).", "HSE06 band edges of a bulk crystal in our DFT code, 2 runs (2 to 12 atoms): 9 to 10 s each on 16 vCPUs (AMD EPYC, Intel Xeon).", "r²SCAN+rVV10 relaxation of a slab in our DFT code, 3 runs (60 to 156 atoms): 44 to 646 s each on 16 vCPUs (AMD EPYC, Intel Xeon).", "r²SCAN+rVV10 single point of a slab in our DFT code, 3 runs (60 to 156 atoms): 28 to 140 s each on 16 vCPUs (AMD EPYC)."]}